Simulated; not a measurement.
{"formula": "Sc2IrPt3Ge4", "space_group": "P-4m2", "property": "Bader charges", "method": {"name": "r²SCAN, with Bader's analysis of the density", "program": "our DFT code", "known_error": "In our tests on over 100 crystals, our DFT code's and VASP's mean charges of an element differed by 0.01 e in the median, and by about 0.3 e at most, in perchlorates, where our DFT code's match a calculation with all the electrons."}, "notes": ["Sites are numbered by element in the order of the structure's list, and are given only where an element's atoms differ by 0.05 e or more.", "A Bader charge is not an oxidation state: in a salt it's usually smaller, and in an alloy it also counts how the atoms share the space.", "Our own script averages the atoms' charges, and gives any maximum of the density on a bond between two like atoms of a non-metal or metalloid to those atoms.", "Electrons between the atoms, as in an electride, count as an atom's unless the density has a maximum there.", "The values leave out spin–orbit coupling."], "values": {"mean_charges_e": {"Sc": 1.67, "Ir": -0.87, "Pt": -1.25, "Ge": 0.32}, "charges_of_unlike_sites_e": {"Pt1": -0.92, "Pt2": -1.41, "Ge1": 0.42, "Ge2": 0.42, "Ge3": 0.21}, "mean_basin_volumes_Å3": {"Sc": 11.9, "Pt": 23.1, "Ir": 19.9, "Ge": 14.9}}, "structure": {"cell": {"a": 3.977, "c": 10.92}, "sites": [["Sc", "2g", 0, 0.5, 0.2279], ["Pt", "1a", 0, 0, 0], ["Pt", "2g", 0, 0.5, 0.6446], ["Ir", "1b", 0.5, 0.5, 0], ["Ge", "1c", 0.5, 0.5, 0.5], ["Ge", "1d", 0, 0, 0.5], ["Ge", "2g", 0, 0.5, 0.8625]], "relaxed_in": "r²SCAN", "starting_structure": "a guess, made by putting other elements into a known structure and scaling its cell"}, "ground_state": {"method": "r²SCAN", "program": "our DFT code", "energy_above_hull_meV_per_atom": 109, "magnetic_order": "none"}, "run_times": {"this_property": ["Our DFT code, r²SCAN single point with Bader charges (10 atoms, 486 k-points): 55 s on 4 vCPUs (AMD EPYC)."]}}